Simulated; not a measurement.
{"series": "Adsorption of ammonia and the methylamines on Ru(0001), with a quarter layer of O in hcp hollows (2×2)", "what_changes": "the number of methyl groups", "about": "These values are gathered from the members' own records, and the series may have further members that aren't given here. A pair of members is compared in the methods that have both. The methods disagree on it if two put it in opposite orders, each by more than any stated margin, and it's otherwise too close to tell if one is within that margin. Signs are counted likewise. A percentage is null where the mean size is within the margin. Agreement between methods doesn't show that they're right.", "quantities": [{"quantity": "adsorption energy, in eV", "methods_and_checks": ["Plane-wave PAW DFT, with one adsorbate in a periodic slab's cell. A learned potential proposed the poses, r²SCAN+rVV10 relaxed the best, and the other functionals took its lowest structure, which they relaxed again on metals and left as it was elsewhere, so another form may be lower in them. Each value is for the lowest structure found in which the adsorbate stays whole, counted from the clean slab and the free adsorbate, and is negative for binding. A member that reacted in every start, or in effect in its lowest structure, is missing. Reactions weren't searched for and no barrier was calculated, so a member with no remark on a lower product may be only metastable too. Members can also differ in their cell, as each one's coverage shows, and unlike surfaces in their slab's thickness and in how fully they're ended."], "members": [{"member": "NH3", "note": "1.0 per nm²; N bonded to the surface's Ru at 2.18 Å; its class is unchecked against measurements", "r²SCAN+rVV10": -1.65, "rev-vdW-DF2": -1.51, "vdW-DF2": -1.2, "RPBE": -0.92}, {"member": "MeNH2", "note": "1.0 per nm²; N bonded to the surface's Ru at 2.21 Å; its class is unchecked against measurements", "r²SCAN+rVV10": -1.78, "rev-vdW-DF2": -1.62, "vdW-DF2": -1.3, "RPBE": -0.84}, {"member": "HNMe2", "note": "1.0 per nm²; N bonded to the surface's Ru at 2.29 Å; its class is unchecked against measurements", "r²SCAN+rVV10": -1.67, "rev-vdW-DF2": -1.49, "vdW-DF2": -1.19}, {"member": "NMe3", "note": "1.0 per nm²; N bonded to the surface's Ru at 2.41 Å; its class is unchecked against measurements", "r²SCAN+rVV10": -1.52, "rev-vdW-DF2": -1.29, "vdW-DF2": -1.04}], "agreement": {"margin": 0.05, "all methods": {"on_each_member's_sign": {"agree": 4, "disagree": 0}, "on_each_pair's_order": {"agree": 4, "disagree": 1, "too_close_to_tell": 1}}, "rev-vdW-DF2 against r²SCAN+rVV10": {"on_each_member's_sign": {"agree": 4, "disagree": 0}, "on_each_pair's_order": {"agree": 5, "disagree": 0, "too_close_to_tell": 1}, "mean_difference": 0.177, "mean_absolute_difference_as_percent_of_the_mean_size": 10.7, "mean_absolute_difference_in_changes_between_members_as_percent_of_their_mean_size": 36.3}, "vdW-DF2 against r²SCAN+rVV10": {"on_each_member's_sign": {"agree": 4, "disagree": 0}, "on_each_pair's_order": {"agree": 5, "disagree": 0, "too_close_to_tell": 1}, "mean_difference": 0.472, "mean_absolute_difference_as_percent_of_the_mean_size": 28.5, "mean_absolute_difference_in_changes_between_members_as_percent_of_their_mean_size": 11.3}, "RPBE against r²SCAN+rVV10": {"on_each_member's_sign": {"agree": 2, "disagree": 0}, "on_each_pair's_order": {"agree": 0, "disagree": 1}, "mean_difference": 0.835, "mean_absolute_difference_as_percent_of_the_mean_size": 48.7, "mean_absolute_difference_in_changes_between_members_as_percent_of_their_mean_size": 161.5}}}]}